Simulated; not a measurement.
{"what": "One Ar atom of 35 eV hits a rearranged form of amorphous Si₃N₄ with NH₂ and NH, along the normal, as an ion from a plasma would", "aimed_at": "a point 0.1 Å from the highest Si atom", "series": "Other records change one of the energy, the projectile, the angle, the aim and the surface.", "method": "Born–Oppenheimer dynamics on r²SCAN forces from plane-wave PAW DFT in VASP, at a cutoff of 400 eV, with the PAW files Si_GW, N_GW_new, H_GW and Ar_GW, the Γ point, Gaussian smearing of 0.08 eV and no dipole correction. Our script moved the atoms by velocity Verlet, with a varying time step. The slab was relaxed in r²SCAN, to forces of 0.04 eV/Å, and starts at rest, with no thermal or zero-point motion. The Ar arrives as a neutral atom with 35 eV far from the surface, and stands for an ion that has been neutralised on its way in. The atoms at the slab's back are on weak springs, with friction and a mass of at least 16 daltons, so that they take up the shock as a deep solid would. Atoms over 6.1 Å to the side of the first contact have a weaker friction, which takes up what would have spread sideways, unless the projectile has touched them or they're off their sites. Spin-polarised states are tried as atoms come loose. They're also tried every 70 steps while a bond is broken. If a trial's state is lower, and the atom or group that gains the moment is loose, that gets the difference back as motion, having been pulled back by too high a state. Otherwise the difference is lost. Whatever comes clear of the slab is taken out of the cell, and its energy is corrected for the rest of its way by calculating it and the slab apart. The run ends 60 fs after the last atom had 1 eV or was on its way out, or at a limit of time or steps. It goes on for up to 510 fs after the hardest collision while a halogen, or a projectile heavier than He, is driven in and most of the energy is potential, since it may then rebound. If a bond has changed, an atom other than H is over 2 Å from its place, or the slab has gained or lost an atom, it's then relaxed with its back held, which is a sudden quench.", "surface": "The slab was cut from a glass that learned NEP potentials quenched from the melt, and that r²SCAN+rVV10 relaxed to zero stress. Its lower part is held, and the cut bonds there are capped with H. The learned PET-MAD-S 1.6 annealed both the glass and the slab's top, and r²SCAN+rVV10 then chose among several forms. This is one patch of 1.2 nm² of one glass, whose sites differ from each other and from other patches'. Its top has tetrahedra that share an edge, which may be unusually reactive. All that, and any count in its name, describes the surface as it was first made. A further search with nothing added, on learned potentials and then in DFT, found a rearranged form, which is the start here. Its energy against the first, in eV a cell, is -0.89 in r²SCAN+rVV10, -1.07 in RPBE and -0.80 in rev-vdW-DF2. Back bonds broken: 3 Si–N. New ones: 2 Si–N. It has 2 more NH and 1 fewer NH₂. Pairs of tetrahedra that share an edge, which may be unusually reactive: 6, against 5 at first. A real surface needn't have this form. For this impact it was repeated sideways, to 2 times the area. The cell is Si₆₂N₉₂H₅₆, over 233 Å², and 10.2 Å thick. Here only 54 atoms count as its back, and the rest are free.", "known_errors": "This is one trajectory, and no yield or mean. The first collision changes smoothly with the aim and the energy, but what leaves and what damage stays can change wholly with a shift of a few tenths of an Å, as a real surface's vibrations would bring. The surface is undamaged, where one under a plasma is soon disordered. The electrons stay in their ground state, so an ion's neutralisation energy and any heating of the electrons are left out. Along the part of its path that lies no more than 1 Å outside the slab, Lindhard and Scharff's formula puts the projectile's loss to them at 0.9 eV (2% of its energy), which is only a rough guide for so slow an atom, and ignores the slab's gap, which should lessen it. The usual cells' sizes and frictions were tested with the learned potential NEP89 and a ZBL repulsion, on 780 impacts of Ar at 25 to 75 eV on 13 surfaces, against cells of about 800 to 1,500 atoms, which for the amorphous ones were wider but no deeper. The projectile's fate was the same in 97%, and the energy that it kept differed by a mean 0.4% of the impact's. Where either cell lost an atom off its top, both lost as many in about 70%. The counts of broken bonds differed by 28% of their mean. This sort of impact hasn't been checked against measurements.", "doubts": ["Some of these results are doubtful; see the notes after them."], "depths": "Depths count down from the host's top, which is the highest atom of its own elements in the slab at rest, outside any loose molecule, and are negative above that. Bonds are judged by distance.", "first_atoms_near_the_line_of_flight_in_r²SCAN": [{"atom": "H", "depth_Å": -0.73, "off_the_line_by_Å": 0.6, "bonded_to": "1 N", "its_shortest_bond_Å": 1.01, "Bader_charge_e": 0.49}, {"atom": "N", "depth_Å": 0.0, "off_the_line_by_Å": 0.66, "bonded_to": "1 Si and 2 H", "its_shortest_bond_Å": 1.01, "Bader_charge_e": -1.77}, {"atom": "H", "depth_Å": -0.02, "off_the_line_by_Å": 1.68, "bonded_to": "1 N", "its_shortest_bond_Å": 1.02, "Bader_charge_e": 0.53}, {"atom": "Si", "depth_Å": 1.51, "off_the_line_by_Å": 0.1, "bonded_to": "4 N", "its_shortest_bond_Å": 1.69, "Bader_charge_e": 3.07}], "the_trajectory_in_r²SCAN": {"fs": 287, "steps": 400, "the_projectile's_greatest_depth_Å": 0.59, "its_closest_approaches_Å": {"H": 1.54, "N": 1.68, "Si": 1.94}, "falls_to_a_lower_electronic_state": ["0.17 eV at 61 fs"], "what_came_clear": [{"what": "Ar", "through": "the top", "clear_after_fs": 221, "kinetic_energy_far_away_eV": 0.85, "degrees_from_the_normal": 20, "turned_by_degrees": 160, "cost_of_the_rest_of_its_way_when_taken_out_eV": 0.02}], "greatest_kinetic_energy_of_one_of_the_slab's_atoms_eV": {"Si": {"in_the_trajectory": 1.43, "from_a_head-on_collision_of_two_free_atoms": 33.94}, "N": {"in_the_trajectory": 14.39, "from_a_head-on_collision_of_two_free_atoms": 26.91}, "H": {"in_the_trajectory": 2.79, "from_a_head-on_collision_of_two_free_atoms": 3.36}}, "where_the_energy_is_at_the_end_eV": {"the_motion_of_all_that_left": 0.85, "the_motion_of_all_that_stayed": 9.38, "potential_energy": 15.16, "taken_up_by_friction": 10.65, "lost_in_changes_of_electronic_state": 0.17, "lost_by_the_total's_error": -1.21}, "some_steps": {"columns": ["fs", "the projectile's depth, Å", "its kinetic energy, eV", "its nearest atom, Å", "the slab's kinetic energy, eV", "the potential energy, eV"], "rows": [[1.0, -3.65, 35.01, "H 2.98", 0.0, -0.01], [6.0, -3.0, 34.93, "H 2.35", 0.0, 0.08], [11.0, -2.35, 33.93, "H 1.77", 0.04, 1.05], [16.1, -1.72, 28.46, "H 1.56", 1.46, 5.09], [21.2, -1.18, 18.69, "N 1.68", 6.27, 10.07], [22.6, -1.06, 16.45, "N 1.69", 8.24, 10.34], [30.4, -0.48, 10.56, "Si 2.22", 18.9, 5.56], [40.7, 0.09, 5.35, "Si 1.95", 12.16, 17.56], [63.2, 0.55, 0.6, "Si 2.31", 9.46, 24.83], [101.8, 0.53, 0.5, "H 2.39", 11.05, 22.66], [171.1, -0.43, 0.86, "H 2.62", 12.8, 17.51], [200.7, -1.01, 0.87, "H 3.18", 11.36, 17.83], [241.1, null, null, null, 11.54, 15.58], [281.2, null, null, null, 10.63, 14.19]]}}, "the_hardest_collision": {"about": "The step with the greatest force on the projectile, before anything had left. Its potential energy counts from the slab at rest and the projectile far away, and is a single point in each method on r²SCAN's structures.", "fs": 21.2, "depth_Å": -1.18, "nearest_atom": "N", "distance_Å": 1.68, "r²SCAN_force_eV_per_Å": 23.7, "the_projectile's_kinetic_energy_eV": 18.69, "potential_energy_eV": {"r²SCAN": 10.06, "r²SCAN+rVV10": 9.96, "PBEsol": 9.39, "RPBE": 10.24}, "the_methods'_spread": "0.85 eV, which is 2% of the impact's energy"}, "afterwards": {"about": "The slab was relaxed in r²SCAN to forces of 0.07 eV/Å, which can leave a few tenths of an eV of strain. The lasting energy is that of this slab, and of each atom or group that was taken out, relaxed and at rest, over the untouched slab's and the free projectile's. The other methods' are single points on r²SCAN's structures.", "lasting_energy_eV (negative is downhill)": {"r²SCAN": 4.73, "r²SCAN+rVV10": 4.7, "PBEsol": 4.05, "RPBE": 3.9}, "methods_on_its_sign": "they agree", "starting_places_with_no_like_atom_within_1_Å": "2 Si, 2 N and 5 H", "the_furthest_moves_of_over_1_Å": ["N from 0.42 0.51 0.00 to 3.53 2.85 -0.42", "H from 0.58 -0.17 0.73 to 2.68 2.58 -0.91", "H from 3.62 3.94 -0.24 to 7.11 3.43 -0.63", "H from 1.14 1.23 0.02 to 3.39 3.73 0.07", "N from 3.70 2.96 -0.50 to 6.19 3.26 -0.25", "H from 4.27 2.47 0.19 to 6.26 2.76 0.63", "Si from -0.09 -0.03 -1.51 to 1.27 0.51 -2.85", "H from -2.10 -1.49 -1.05 to -2.39 -3.22 -1.61", "N from -1.15 -1.44 -1.40 to -2.19 -2.33 -2.07", "H from -1.00 2.10 -2.11 to -0.98 0.88 -2.48"]}, "starting_structure": {"about": "36 atoms at and beneath the first contact, relaxed in r²SCAN. All places are in Cartesian Å, with x and y from the aim, and z from the host's top. The line of flight crosses x = y = 0 at z = -1.51.", "cell": [[-10.136, 10.854, 0.0], [-11.321, -10.854, 0.0], [0.0, 0.0, 24.2]], "r²SCAN_gap_on_these_k-points_eV": 4.22, "atoms": ["H 0.58 -0.17 0.73", "H 4.27 2.47 0.19", "H 1.14 1.23 0.02", "N 0.42 0.51 0.00", "H 3.62 3.94 -0.24", "N 3.70 2.96 -0.50", "H 3.55 -1.72 -0.78", "H -2.10 -1.49 -1.05", "H 1.62 4.81 -1.13", "H 3.09 -3.88 -1.33", "H 0.36 3.77 -1.36", "N -1.15 -1.44 -1.40", "N 3.35 -1.00 -1.45", "Si -0.09 -0.03 -1.51", "N 0.96 4.46 -1.81", "H -1.00 2.10 -2.11", "Si 4.18 2.64 -2.12", "H 0.01 -4.49 -2.41", "N -0.42 1.36 -2.50", "Si 4.49 -0.31 -2.51", "H -2.31 -0.06 -2.60", "N 0.77 -0.95 -2.66", "N -3.27 -0.33 -2.77", "Si -0.45 -2.13 -2.84", "Si 2.36 -1.18 -2.88", "N 0.24 -3.67 -2.98", "N -3.28 2.45 -3.13", "Si -4.21 1.06 -3.14", "N 2.73 2.57 -3.15", "Si 1.69 3.96 -3.30", "N 2.74 -2.64 -3.67", "N 3.28 0.00 -3.70", "H -2.51 2.29 -3.80", "Si -0.05 1.66 -4.17", "N -1.26 -1.92 -4.34", "N 1.21 0.83 -5.03"]}, "notes_on_the_results": {"doubts": ["The total energy rose by up to 1.22 eV (3% of the impact's energy).", "The run reached its limit of steps at 287 fs, while an atom was still fast or loose or might rebound, so more might yet have happened."]}, "run_times": ["r²SCAN relaxation in VASP (210 atoms): 3,428 s on 32 vCPUs (Intel Xeon).", "single points of a free atom or molecule in VASP, in several spin states (r²SCAN) (1 atoms): 32 s on 16 vCPUs (AMD EPYC).", "a leg of a r²SCAN trajectory in VASP, 7 runs (211 atoms): 1,344 to 7,688 s each on 32 vCPUs (AMD EPYC, Intel Xeon).", "single points in VASP (r²SCAN, r²SCAN+rVV10, PBEsol, RPBE), 3 runs (210 to 211 atoms): 425 to 507 s each on 32 vCPUs (AMD EPYC, Intel Xeon).", "single points of a free atom or molecule in VASP, in several spin states (r²SCAN, r²SCAN+rVV10, PBEsol, RPBE) (1 atoms): 54 s on 16 vCPUs (AMD EPYC).", "r²SCAN relaxation in VASP, after an impact, 2 runs (210 atoms): 1,717 to 4,596 s each on 32 vCPUs (AMD EPYC, Intel Xeon).", "r²SCAN single point in VASP, with Bader's charges by critic2 (210 atoms): 296 s on 32 vCPUs (AMD EPYC)."]}